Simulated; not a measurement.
{"formula": "Gd4CoCl5", "space_group": "C2/m", "property": "effective masses", "method": {"name": "r²SCAN+rVV10 without spin–orbit coupling or phonons, as the bare bands' conductivity masses, averaged over each edge's carriers at 300 K", "program": "The DFT code and BoltzTraP2 26.3.1", "known_error": "We have no test on magnets, whose masses depend strongly on the functional."}, "notes": ["A carrier's mass is the harmonic mean over directions.", "The distance to the next band is the least at one k-point, among the states within 0.1 eV of the edge.", "The masses are averaged over magnetic domains.", "Spin–orbit coupling on its heavy atoms can change the masses markedly.", "The moments are held in their order, which a real crystal may have lost at 300 K. Another order, even of nearly the same energy, can halve or double a heavy mass.", "Values are capped at 50 mₑ. A heavier mass is only rough, and the interpolation's noise can make it far too light.", "The remaining notes are on the crystal's structure and ground state.", "Without a U, the gap in r²SCAN+rVV10 of a compound with moments on an open d shell can be several times too narrow.", "r²SCAN+rVV10 can choose the wrong magnetic order, or give one to a crystal that really has none."], "caution": "Some of these results are doubtful; see the notes after them.", "values": {"electron_mass_mₑ": 2.5, "electron_masses_by_direction_mₑ": {"along b": 0.99, "at 21° from [101]": 7.4, "at 20° from [10−1]": 14}, "electron_density_of_states_mass_mₑ": 4.7, "effective_density_of_conduction_states_at_300_K_per_cm3": 2.5e+20, "distance_to_the_next_conduction_band_of_its_spin_eV": 0.21, "hole_mass_mₑ": 2.2, "hole_masses_by_direction_mₑ": {"along c": 1.4, "along b": 1.6, "normal to the bc plane": "over 50"}, "hole_density_of_states_mass_mₑ": 3.4, "effective_density_of_valence_states_at_300_K_per_cm3": 1.6e+20, "distance_to_the_next_valence_band_of_its_spin_eV": 0.39}, "structure": {"cell": {"a": 17.311, "b": 3.932, "c": 8.164, "beta": 106.6}, "sites": [["Gd", "4i", 0.1506, 0, 0.0866], ["Gd", "4i", 0.4955, 0, 0.7664], ["Co", "2a", 0, 0, 0], ["Cl", "2c", 0, 0, 0.5], ["Cl", "4i", 0.3249, 0, 0.6632], ["Cl", "4i", 0.3293, 0, 0.1508]], "relaxed_in": "r²SCAN+rVV10", "starting_structure": "a guess, made by putting other elements into a known structure and scaling its cell"}, "ground_state": {"method": "r²SCAN+rVV10", "program": "dft", "energy_above_hull_meV_per_atom": 0, "magnetic_order": "antiferromagnetic"}, "notes_on_the_results": {"notes": ["Holes: 1.44 mₑ along c, 1.55 along b and 92 normal to the bc plane, with a harmonic mean of 2.22. Their density-of-states mass, with all bands and valleys, is 3.40 mₑ. At the edge's own wavevector, the next band of its spin lies 0.62 eV lower. Among the states within 0.1 eV of the edge, that vertical distance falls to about 0.39 eV.", "The gap of these bands, 0.20 eV, is well under HSE06's, 0.57, but HSE06 can overstate the gaps of such compounds, so either may be the nearer.", "The real crystal may be a metal, without these band edges.", "The magnetic cell is twice as large as the crystal's primitive cell. That folds the bands, so the next band can be the same one, brought from another wavevector.", "The remaining notes are on the crystal's structure and ground state.", "In its magnetic order, a distortion strains the crystal by up to 1.0% and shifts atoms by up to 0.09 Å, which is averaged out in the structure that is given."]}, "run_times": {"this_property": ["r²SCAN+rVV10 single point with band energies, 5 runs (20 atoms, 96 k-points, spin-polarised): from 3.0 min (bands at 58 k-points) to 5.6 min (bands at 320 k-points) on 16 vCPUs (Intel Xeon), summing to 20 min.", "BoltzTraP2, band interpolation and Boltzmann transport (20 atoms, 10 bands, 587 irreducible k-points): 5 s on 4 vCPUs (Intel Xeon).", "Together these used 5.2 vCPU-hours."]}}